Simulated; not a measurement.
{"material": "R-3m Ti₅Al₂C₃(0001) on P6₃/mmc MoS₂(0001)", "family": "metals on semiconductors and insulators", "design": {"substrate": "MoS2", "film": "Ti5Al2C3", "fit": 1}, "method": "One abrupt interface between two stoichiometric slabs in vacuum, at 0 K, with the film strained to the substrate. Indices are on the axes of each space group's standard setting. Each crystal was relaxed beforehand in r²SCAN+rVV10 in VASP. The learned potential PET-MAD ranked its faces and endings, and with D3 chose the arrangement, and but for magnetic metals and some other magnets set the film's thinning and inner displacements and each slab's far face, which DFT holds as they are. r²SCAN+rVV10 in our DFT code (PAW, 480 eV, dipole correction) relaxed up to 6 Å on each side of the interface, and the same atoms of each slab alone, for up to three pairs of endings. The values are those of the pair with the highest work of separation less the cost of its two cuts, which is the potential's less what the bare slabs gain in DFT. Band edges are those of the unstrained bulk crystals in HSE06, plus any spin–orbit shift from r²SCAN in VASP, lined up by the atoms' potentials in each slab's middle, and followed to the interface along any field there.", "check_against_measurements": {"summary": "The barriers were compared with published measurements on 249 pairs, whatever face was measured and with a pair's two barriers related by its measured gap, and were 0.45 eV off for electrons and 0.53 for holes (root mean square), with the largest misses on wide gaps. Their differences between two substrates under one metal beat predicting none, though for electrons only narrowly without the gaps of over 5 eV, but those between two metals on one substrate didn't: they were 0.44 eV off against 0.38, though 70% of those measured at 0.2 eV or more had the right sign. The works were compared with those of 62 pairs, mostly from liquid drops on ceramics or glass and then raised by 28% (the median by which the solid metals' calculated surface energies exceed their liquids' measured surface tensions), and were 0.76 J/m² too high on average, most of all on nitrides, SiC and diamond, and their differences were worse than predicting none (1.04 against 0.54 J/m²). The dipole is unchecked. Where two metals' barriers were calculated to differ by 0.65 eV or more, the measured difference was typically a third of that, so a ranking of metals is the calculation's, and may not hold in real contacts. The 25 electron barriers that were calculated at 0.6 eV or less, with 1.5 eV or more for holes, were 0.5 eV too low on average. About a fifth of the library was added after this comparison: most of its magnets, ordered alloys and semimetals, every crystal of over 24 atoms, and those with Pr, Nd or a noble gas. Eleven electron barriers with those metals, seven of them Cr's, were then 0.77 eV off, or 0.43 without Cr on BN, which was 2.2 eV too low. Three more were stopped unfinished.", "properties": {"electron barrier": {"bar": "missed, with an error in a change of substrate of 0.63 eV, against a bar of 0.40 and 1.31 for predicting no change", "least_change_taken_as_resolved": "0.65 eV"}, "hole barrier": {"bar": "missed, with an error in a change of substrate of 0.80 eV, against a bar of 0.40 and 1.71 for predicting no change", "least_change_taken_as_resolved": "0.8 eV"}}, "failed": {"a barrier's change between two metals on one substrate": "an error of 0.44 eV, against a bar of 0.40 and 0.38 for predicting no change", "work of separation": "an error in a change of 1.04 J/m², against a bar of 0.45 and 0.54 for predicting no change"}}, "known_limit": "Against measurements of liquid metals on crystals with a gap, this method's works of separation did worse than predicting no change. They are those of ideal, clean faces, and can be many times the measured ones, above all on diamond, SiC and nitrides.", "warnings": ["Nothing tests how far the two crystals would react in time, or whether this interface could be grown. Other faces, endings or oxygen contents can give very different values."], "substrate": {"formula": "MoS2", "space_group": "P6_3/mmc", "lattice_lengths_A": [3.175, 3.175, 12.402], "face": "(0001)", "cells_in_the_ending": 1, "outer_planes_before_relaxing": "S, Mo at 1.6 Å", "on_the_relaxed_bare_face": "each element's outermost atom lies at a depth of 0.0 Å for S and 1.6 Å for Mo", "hse06_gap_eV": 1.45, "r2scan_rvv10_gap_without_spin_orbit_coupling_eV": 1.01, "spin_orbit_coupling_included": true, "bare_ionisation_energy_eV": 5.73, "bare_electron_affinity_eV": 4.29}, "film": {"formula": "Ti5Al2C3", "space_group": "R-3m", "lattice_lengths_A": [3.061, 3.061, 48.44], "face": "(0001)", "cells_in_the_ending": 1, "outer_planes_before_relaxing": "Ti, C at 1.1 Å, Ti at 2.4 Å", "on_the_relaxed_bare_face": "each element's outermost atom lies at a depth of 0.0 Å for Ti, 1.0 Å for C and 6.8 Å for Al", "note": "The lattice lengths are the unstrained crystal's, and the bare levels the strained film's.", "bare_work_function_eV": 4.61}, "fit": "1 cell of Ti₅Al₂C₃(0001) on 1 of MoS₂(0001), with [11-20] along [11-20], in 8.7 Å² and 22 atoms; the film is strained by +3.7% and +3.7% in the plane and −1.9% along its normal", "values": {"electron_barrier_eV": 0.52, "hole_barrier_eV": 0.93, "work_of_separation_J_per_m2": 2.99, "shortest_distance_across_A": 2.49, "interface_dipole_eV": -0.19}, "standard_errors": {}, "definitions": {"electron_barrier_eV": "The substrate's conduction edge less the Fermi level.", "hole_barrier_eV": "The Fermi level less the substrate's valence edge.", "work_of_separation_J_per_m2": "The energy to part the interface into two relaxed slabs, with the film still strained.", "shortest_distance_across_A": "The shortest distance between an atom of the substrate and one of the film.", "interface_dipole_eV": "How far joining raises the film's levels against the substrate's, from where a common vacuum level puts them."}, "search": ["the learned potential PET-MAD, with D3's dispersion, relaxed 48 placings of 3 pairs of endings, and has a work of separation of 3.31 J/m² for this one", "MoS₂ ends, before relaxing and in one cell of its face, in S, Mo at 1.6 Å", "Ti₅Al₂C₃ ends, before relaxing and in one cell of its face, in Ti, C at 1.1 Å, Ti at 2.4 Å"], "other_endings": [], "bonding": "shortest distance across 2.49 Å (Ti–S, the film's atom first); contacts within 1.17 times their covalent radii and 0.7 Å of both atoms' shortest: Ti–S 34.4 per nm² at 2.49–2.51 Å", "structure": {"cell_A": [[3.175, 0.0, 0.0], [-1.587, 2.749, 0.0], [0.0, 0.0, 50.4]], "symbols": "S Mo S S Mo S S Mo S S Mo S Al Ti C Ti Al Ti C Ti C Ti", "substrate_atoms": 12, "positions_from_the_learned_potential_A": [[1.59, 0.92, 6.74], [-0.0, 1.83, 8.3], [1.59, 0.92, 9.85], [-0.0, 1.83, 12.9], [1.59, 0.92, 14.46], [-0.0, 1.83, 16.01], [1.59, 0.92, 19.1], [-0.0, 1.83, 20.66], [1.59, 0.92, 22.21], [-0.01, 1.84, 25.16], [1.57, 0.92, 26.68], [-0.01, 1.85, 28.41], [3.17, 0.01, 43.66], [-0.01, 1.84, 41.48], [1.57, 0.93, 40.35], [3.16, 0.01, 39.23], [-0.01, 1.84, 37.02], [3.16, 0.01, 34.76], [1.57, 0.93, 33.74], [-0.01, 1.84, 32.46], [3.16, 0.01, 31.22], [1.57, 0.93, 30.15]], "relaxed_positions_A": [[1.59, 0.92, 6.74], [-0.0, 1.83, 8.3], [1.59, 0.92, 9.85], [0.0, 1.83, 12.9], [1.59, 0.92, 14.46], [0.0, 1.83, 16.01], [1.59, 0.92, 19.1], [0.0, 1.83, 20.66], [1.59, 0.92, 22.21], [-0.02, 1.84, 25.27], [1.57, 0.92, 26.81], [-0.02, 1.84, 28.46], [3.17, 0.01, 43.69], [-0.01, 1.84, 41.51], [1.58, 0.92, 40.38], [3.16, 0.01, 39.25], [-0.01, 1.84, 37.04], [3.16, 0.01, 34.79], [1.57, 0.93, 33.76], [-0.01, 1.84, 32.46], [3.16, 0.01, 31.24], [1.58, 0.92, 30.16]], "largest_force_eV_per_A": 0.035}, "run_times": ["structure search with the learned potential PET-MAD and D3 (22 atoms): 85 s on 16 vCPUs (AMD EPYC).", "r²SCAN+rVV10 potentials and edges of a bulk crystal in our DFT code (6 atoms): 5 s on 16 vCPUs (Intel Xeon).", "HSE06 band edges of a bulk crystal in our DFT code (6 atoms): 6 s on 16 vCPUs (AMD EPYC).", "r²SCAN+rVV10 relaxation of a slab in our DFT code, 3 runs (10 to 22 atoms): 26 to 52 s each on 16 vCPUs (AMD EPYC, Intel Xeon).", "r²SCAN+rVV10 single point of a slab in our DFT code, 3 runs (10 to 22 atoms): 7 to 24 s each on 16 vCPUs (AMD EPYC)."]}